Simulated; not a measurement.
{"series": "Adsorption of SiH3(NSi2H6) on the Cl-ended (100) faces of Si and Ge", "what_changes": "the share of Ge", "about": "These values are gathered from the members' own records, and the series may have further members that aren't given here. A pair of members is compared in the methods that have both. The methods disagree on it if two put it in opposite orders, each by more than any stated margin, and it's otherwise too close to tell if one is within that margin. Signs are counted likewise. A percentage is null where the mean size is within the margin. Agreement between methods doesn't show that they're right.", "quantities": [{"quantity": "adsorption energy, in eV", "methods_and_checks": ["Plane-wave PAW DFT, with one adsorbate in a periodic slab's cell. A learned potential proposed the poses, r²SCAN+rVV10 relaxed the best, and the other functionals took its lowest structure, which they relaxed again on metals and left as it was elsewhere, so another form may be lower in them. Each value is for the lowest structure found in which the adsorbate stays whole, counted from the clean slab and the free adsorbate, and is negative for binding. A member that reacted in every start, or in effect in its lowest structure, is missing. Reactions weren't searched for and no barrier was calculated, so a member with no remark on a lower product may be only metastable too. Members can also differ in their cell, as each one's coverage shows, and unlike surfaces in their slab's thickness and in how fully they're ended."], "members": [{"member": "Si(100)-(2×1), with one Cl on each dimer atom", "note": "0.8 per nm²; no bond to the surface; its class is unchecked against measurements", "r²SCAN+rVV10": -0.33, "rev-vdW-DF2": -0.33, "RPBE-D3": -0.33, "HSE06-D3": -0.44, "ωB97M-V": -0.4}, {"member": "Si₀.₅Ge₀.₅(100)-(2×1), with one Cl on each dimer atom", "note": "0.8 per nm²; no bond to the surface; the search also met a lower product of a reaction, at -0.83 eV in r²SCAN+rVV10; its class is unchecked against measurements", "r²SCAN+rVV10": -0.34, "rev-vdW-DF2": -0.31, "RPBE-D3": -0.29, "HSE06-D3": -0.45, "ωB97M-V": -0.45}, {"member": "Ge(100)-(2×1), with one Cl on each dimer atom", "note": "0.8 per nm²; no bond to the surface; the search also met a lower product of a reaction, at -0.87 eV in r²SCAN+rVV10; its class is unchecked against measurements", "r²SCAN+rVV10": -0.35, "rev-vdW-DF2": -0.32, "RPBE-D3": -0.3, "HSE06-D3": -0.46, "ωB97M-V": -0.45}], "agreement": {"margin": 0.05, "all methods": {"on_each_member's_sign": {"agree": 3, "disagree": 0}, "on_each_pair's_order": {"agree": 0, "disagree": 0, "too_close_to_tell": 3}}, "rev-vdW-DF2 against r²SCAN+rVV10": {"on_each_member's_sign": {"agree": 3, "disagree": 0}, "on_each_pair's_order": {"agree": 0, "disagree": 0, "too_close_to_tell": 3}, "mean_difference": 0.02, "mean_absolute_difference_as_percent_of_the_mean_size": 5.9, "mean_absolute_difference_in_changes_between_members_as_percent_of_their_mean_size": null}, "RPBE-D3 against r²SCAN+rVV10": {"on_each_member's_sign": {"agree": 3, "disagree": 0}, "on_each_pair's_order": {"agree": 0, "disagree": 0, "too_close_to_tell": 3}, "mean_difference": 0.0333, "mean_absolute_difference_as_percent_of_the_mean_size": 9.8, "mean_absolute_difference_in_changes_between_members_as_percent_of_their_mean_size": null}, "HSE06-D3 against r²SCAN+rVV10": {"on_each_member's_sign": {"agree": 3, "disagree": 0}, "on_each_pair's_order": {"agree": 0, "disagree": 0, "too_close_to_tell": 3}, "mean_difference": -0.11, "mean_absolute_difference_as_percent_of_the_mean_size": 32.4, "mean_absolute_difference_in_changes_between_members_as_percent_of_their_mean_size": null}, "ωB97M-V against r²SCAN+rVV10": {"on_each_member's_sign": {"agree": 3, "disagree": 0}, "on_each_pair's_order": {"agree": 0, "disagree": 0, "too_close_to_tell": 3}, "mean_difference": -0.0933, "mean_absolute_difference_as_percent_of_the_mean_size": 27.5, "mean_absolute_difference_in_changes_between_members_as_percent_of_their_mean_size": null}}}]}